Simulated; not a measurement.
{"formula": "Tl2In2Se3", "space_group": "C2/m", "property": "Bader charges", "method": {"name": "r²SCAN+rVV10, with Bader's analysis of the density", "program": "our DFT code", "known_error": "In our tests on over 100 crystals, our DFT code's and VASP's mean charges of an element differed by 0.01 e in the median, and by about 0.3 e at most, in perchlorates, where our DFT code's match a calculation with all the electrons."}, "notes": ["A Bader charge is not an oxidation state: in a salt it's usually smaller, and in an alloy it also counts how the atoms share the space.", "Our own script averages the atoms' charges, and gives any maximum of the density on a bond between two like atoms of a non-metal or metalloid to those atoms.", "Electrons between the atoms, as in an electride, count as an atom's unless the density has a maximum there.", "The values leave out spin–orbit coupling."], "caution": "The crystal's structure or ground state is in some doubt; see the notes after the results.", "structure": {"cell": {"a": 7.304, "b": 12.492, "c": 9.656, "beta": 103.79}, "sites": [["Tl", "2a", 0, 0, 0], ["Tl", "2d", 0, 0.5, 0.5], ["Tl", "4g", 0, 0.3412, 0], ["In", "8j", 0.0489, 0.17, 0.6476], ["Se", "4i", 0.2505, 0, 0.7521], ["Se", "8j", 0.2412, 0.1666, 0.2314]], "relaxed_in": "r²SCAN+rVV10", "starting_structure": "a guess, made by putting other elements into another crystal's structure, and relaxing or resizing it with learned potentials"}, "values": {"mean_charges_e": {"Tl": 0.57, "In": 0.78, "Se": -0.9}, "mean_basin_volumes_Å3": {"Tl": 31.4, "In": 24.8, "Se": 33.8}}, "ground_state": {"method": "r²SCAN+rVV10", "program": "our DFT code", "energy_above_hull_meV_per_atom": 5, "magnetic_order": "none"}, "notes_on_the_results": {"notes": ["The remaining notes are on the crystal's structure and ground state.", "The crystal's relaxation began in space group Cm with 14 atoms in the primitive cell, and ended within 0.03 Å of the higher symmetry of space group C2/m.", "The ground state's bands, in r²SCAN+rVV10, touch or overlap only slightly, and that functional can close a real gap."]}, "run_times": {"this_property": ["Our DFT code, r²SCAN+rVV10 single point with Bader charges (14 atoms, 245 k-points): 20 s on 16 vCPUs (AMD EPYC)."]}}